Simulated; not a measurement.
{"property": "segregation of a dopant, solute or vacancy to a planar fault", "host": "GaN", "host_structure": "zinc-blende", "fault": "intrinsic stacking fault on (1 1 1)", "guest": "P on a site of N, neutral", "series": ["Guests on sites of N at the intrinsic stacking fault on (1 1 1) in zinc-blende GaN"], "definition": "A segregation energy is that of the cell with the guest at a site, less that with it at the reference, 10.1 Å from the fault's middle. A negative one means that the fault binds the guest. The record is for this charge alone, which needn't be the stable one.", "method": "r²SCAN in our DFT code, with plane waves and PAW, in a fixed periodic cell of 192 sites, in which the faults lie 21 Å apart and the guest 11.0 Å from its images. The learned potential PET-MAD, which knows no charge, relaxed 24 starts, with the guest or its neighbours pushed off each site. r²SCAN relaxed every atom, from each ideal site, shaken and without symmetry. The plane waves faded out smoothly about a cutoff of 510 eV, with Gaussian smearing of 0.01 eV, and energies are taken to zero width. The k-mesh was 2×2×1, shifted off Γ. Our DFT code's search for lower electronic states ran on each final structure, and included magnetic ones. HSE06 and PBEsol repeated the main sites as single points on r²SCAN's structures, at 480 and 480 eV. The structures were scaled by 1.000 for PBEsol, which brings the pure host to that functional's own volume. As one of a random few per cent, r²SCAN's single points were repeated in VASP 6.6.1, at 520 eV and from our DFT code's moments. There is no spin–orbit coupling, and no vibration or temperature. Neighbours are listed out to 2.38 Å, or to 1.22 times the nearest one's distance if that is more.", "known_errors": "No segregation energy has been checked against a measurement. Wider or longer cells moved ten guests' energies by 0.003 eV (3%) on average, and at most by 0.019. A search with about three times the starts, and harder shakes, changed one of 32 cases drawn at random by over 0.01 eV: an interstitial H, by 0.08. None of those guests had a lone pair.", "segregation_energy_on_the_site_nearest_the_fault's_middle_eV": {"r2SCAN": 0.087, "HSE06": 0.103, "PBEsol": 0.067, "r2SCAN in VASP": 0.085}, "agreement": "The methods agree on the sign. They span 0.036, or 42% of their mean size.", "lowest_site_near_the_fault": {"height_ang": 4.87, "segregation_energy_eV": {"r2SCAN": -0.007, "HSE06": -0.008, "PBEsol": -0.007, "r2SCAN in VASP": -0.005}}, "sites": [{"height_ang": -0.32, "segregation_energy_eV": {"r2SCAN": 0.087, "HSE06": 0.103, "PBEsol": 0.067, "r2SCAN in VASP": 0.085}, "r2SCAN": {"without_the_guest": {"stacking": "hexagonal", "neighbours_ang": "4 Ga at 1.947", "bader_charge_e": -1.67}, "neighbours_ang": "3 Ga at 2.199, 1 Ga at 2.204", "move_off_the_site_ang": 0.02, "bader_charge_e": -1.11, "gap_on_a_mesh_that_misses_the_band_edges_eV": 2.88}}, {"height_ang": 2.27, "segregation_energy_eV": {"r2SCAN": 0.044, "HSE06": 0.054, "PBEsol": 0.033, "r2SCAN in VASP": 0.047}, "r2SCAN": {"without_the_guest": {"stacking": "hexagonal", "neighbours_ang": "4 Ga at 1.946", "bader_charge_e": -1.66}, "neighbours_ang": "3 Ga at 2.198, 1 Ga at 2.211", "move_off_the_site_ang": 0.0, "bader_charge_e": -1.1, "gap_on_a_mesh_that_misses_the_band_edges_eV": 2.83}}, {"height_ang": -2.92, "segregation_energy_eV": {"r2SCAN": 0.035}, "r2SCAN": {"without_the_guest": {"stacking": "cubic", "neighbours_ang": "4 Ga at 1.948", "bader_charge_e": -1.66}, "neighbours_ang": "4 Ga at 2.200", "move_off_the_site_ang": 0.02, "bader_charge_e": -1.1, "gap_on_a_mesh_that_misses_the_band_edges_eV": 2.93}}, {"height_ang": 4.87, "segregation_energy_eV": {"r2SCAN": -0.007, "HSE06": -0.008, "PBEsol": -0.007, "r2SCAN in VASP": -0.005}, "r2SCAN": {"without_the_guest": {"stacking": "cubic", "neighbours_ang": "4 Ga at 1.948", "bader_charge_e": -1.66}, "neighbours_ang": "3 Ga at 2.198, 1 Ga at 2.207", "move_off_the_site_ang": 0.01, "bader_charge_e": -1.09, "gap_on_a_mesh_that_misses_the_band_edges_eV": 2.84}}, {"height_ang": -8.11, "segregation_energy_eV": {"r2SCAN": 0.0}, "r2SCAN": {"without_the_guest": {"stacking": "cubic", "neighbours_ang": "4 Ga at 1.948", "bader_charge_e": -1.66}, "neighbours_ang": "3 Ga at 2.198, 1 Ga at 2.204", "move_off_the_site_ang": 0.01, "bader_charge_e": -1.09, "gap_on_a_mesh_that_misses_the_band_edges_eV": 2.92}}, {"height_ang": 10.06, "role": "the reference", "stands_at_eV": 0.0, "r2SCAN": {"without_the_guest": {"stacking": "cubic", "neighbours_ang": "4 Ga at 1.948", "bader_charge_e": -1.66}, "neighbours_ang": "3 Ga at 2.198, 1 Ga at 2.204", "move_off_the_site_ang": 0.0, "bader_charge_e": -1.09, "gap_on_a_mesh_that_misses_the_band_edges_eV": 2.89}}], "change_in_the_fault's_energy_for_each_percent_of_those_sites_mJ_per_m2": {"about": "It's an estimate for dilute guests spread at random, with no segregation. One part sums the energies on the 4 atomic planes of N nearest the fault, and is uncertain by about 0.4, from the reference alone. The other is from the fault's own stress, as each per cent changes the lattice by +0.211%, taken as alike along all axes.", "r2SCAN": 2.4, "its_parts": {"from_the_sites": 2.9, "from_the_lattice": -0.5}}, "relaxation_volume_at_the_reference_from_the_cell's_pressure_r2SCAN_ang3": 14.4, "clean_fault_r2SCAN": {"energy_mJ_per_m2": -52.3, "expansion_along_the_normal_ang": -0.007, "volume_for_each_site_ang3": 11.38}, "perfect_crystal_r2SCAN": {"space_group": "F-43m (216)", "unstrained_cell_to_which_the_indices_refer": {"a_ang": 4.499, "b_ang": 4.499, "c_ang": 4.499, "alpha": 90.0, "beta": 90.0, "gamma": 90.0}, "bulk_modulus_at_fixed_shape_and_sites_GPa": 196, "unstrained_gap_eV": 2.18}, "structures_r2SCAN": {"about": "The atoms are those nearest the guest, in Å from it, with z along the fault's normal.", "cell_ang": [[9.543, -5.51, 0.0], [0.0, 11.019, 0.0], [0.0, 0.0, 20.771]], "at_a_height_of_-0.32_ang": ["P 0.000 0.000 0.000", "Ga 1.790 1.034 0.751", "Ga 0.000 -2.067 0.751", "Ga -1.790 1.033 0.751", "Ga 0.000 0.000 -2.204", "Ga 0.000 0.000 3.230", "N 3.256 0.011 0.015", "N 1.618 -2.826 0.015", "N -1.638 2.814 0.015", "N 1.638 2.815 0.015", "N -1.619 -2.826 0.015", "N -3.256 0.011 0.015", "N 1.629 0.941 -2.670", "N 0.000 -1.881 -2.670", "N -1.629 0.941 -2.670", "N 1.631 0.942 2.678", "N 0.000 -1.884 2.678", "N -1.632 0.942 2.678"], "at_the_reference": ["P 0.000 0.000 0.000", "Ga -1.792 -1.035 0.740", "Ga 0.000 2.070 0.740", "Ga 1.792 -1.035 0.740", "Ga 0.000 0.000 -2.204", "N 1.624 2.824 0.005", "N 3.257 -0.006 0.005", "N -1.634 -2.818 0.005", "N 1.634 -2.818 0.005", "N -3.257 -0.006 0.005", "N -1.624 2.824 0.005", "N 1.630 0.941 -2.668", "N 0.000 -1.882 -2.668", "N -1.630 0.941 -2.668", "N -1.634 -0.944 2.674", "N 0.000 1.887 2.674", "N 1.634 -0.944 2.674"]}, "run_times": ["r²SCAN relaxation of the perfect crystal, in our DFT code (2 atoms): 8 s on 8 vCPUs (AMD EPYC).", "r²SCAN relaxation of a fault, with single points of it and of the perfect crystal, in our DFT code (16 atoms): 32 s on 16 vCPUs (AMD EPYC).", "a search of a guest's sites and forms on the learned potential PET-MAD (192 atoms): 150 s on 16 vCPUs (AMD EPYC).", "r²SCAN runs of the wide cell without a guest, in our DFT code, 2 runs (192 atoms): 17 to 72 s each on 16 vCPUs (AMD EPYC).", "r²SCAN relaxation and single point of a guest at one site, in our DFT code, 6 runs (192 atoms): 215 to 545 s each on 16 vCPUs (AMD EPYC, Intel Xeon, Intel Xeon 6975P-C).", "HSE06 single points on r²SCAN's structures, in our DFT code (192 atoms): 70 s on one H100.", "PBEsol search for the perfect crystal's volume, in our DFT code (2 atoms): 4 s on 8 vCPUs (AMD EPYC).", "PBEsol single points on r²SCAN's structures, in our DFT code, 4 runs (192 atoms): 103 to 406 s each on 16 vCPUs (AMD EPYC, Intel Xeon)."]}